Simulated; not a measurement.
{"series": "The antiphase boundary on (1 1 0) in zinc-blende CdTe, by free carriers", "what_changes": "the free carriers", "about": "These values are gathered from the members' own records, and the series may have further members that aren't given here. A pair of members is compared in the methods that have both. The methods disagree on it if two put it in opposite orders, each by more than any stated margin, and it's otherwise too close to tell if one is within that margin. Signs are counted likewise. A percentage is null where the mean size is within the margin. Agreement between methods doesn't show that they're right.", "quantities": [{"quantity": "the fault's energy, in mJ/m²", "methods_and_checks": [{"for": ["10×10²⁰ free electrons per cm³", "2×10²⁰ free electrons per cm³", "2×10²⁰ free holes per cm³", "10×10²⁰ free holes per cm³"], "about": "r²SCAN relaxed a member in the DFT code, with plane waves and PAW, and any other functional is a single point on that structure, scaled to its own volume but for HSE06 and TASK. The carriers have a uniform background of opposite charge in place of dopants, in the neutral crystal's lattice. The smearing weakens their binding, and a deep level can draw only on the carriers of this short cell. Boundaries of this sort haven't been checked against measurements. The effect of strain or of carriers hasn't been checked against measurements."}, {"for": ["none"], "about": "r²SCAN relaxed a member in the DFT code, with plane waves and PAW, and any other functional is a single point on that structure, scaled to its own volume but for HSE06 and TASK. Boundaries of this sort haven't been checked against measurements."}], "members": [{"member": "10×10²⁰ free electrons per cm³", "note": "In HSE06 the DFT code warned of excitonic_instability. That is a numerical caution on a cell with little or no gap, and not a finding. This boundary is only metastable. In the neutral, unstrained crystal its r²SCAN energy exceeds that of two free faces on its plane.", "r2SCAN": 607.0, "HSE06": 639.0, "PBEsol": 643.0, "LDA": 663.0}, {"member": "2×10²⁰ free electrons per cm³", "note": "In HSE06 the DFT code warned of excitonic_instability. That is a numerical caution on a cell with little or no gap, and not a finding. This boundary is only metastable. In the neutral, unstrained crystal its r²SCAN energy exceeds that of two free faces on its plane.", "r2SCAN": 947.0, "HSE06": 979.0, "PBEsol": 866.0, "LDA": 892.0}, {"member": "none", "note": "This boundary is only metastable. In the neutral, unstrained crystal its r²SCAN energy exceeds that of two free faces on its plane.", "r2SCAN": 977.0, "HSE06": 1001.0, "PBEsol": 891.0, "LDA": 923.0}, {"member": "2×10²⁰ free holes per cm³", "note": "In HSE06 the DFT code warned of excitonic_instability. That is a numerical caution on a cell with little or no gap, and not a finding. This boundary is only metastable. In the neutral, unstrained crystal its r²SCAN energy exceeds that of two free faces on its plane.", "r2SCAN": 929.0, "HSE06": 943.0, "PBEsol": 849.0, "LDA": 883.0}, {"member": "10×10²⁰ free holes per cm³", "note": "In HSE06 the DFT code warned of excitonic_instability. That is a numerical caution on a cell with little or no gap, and not a finding. This boundary is only metastable. In the neutral, unstrained crystal its r²SCAN energy exceeds that of two free faces on its plane.", "r2SCAN": 740.0, "HSE06": 679.0, "PBEsol": 692.0, "LDA": 734.0}], "agreement": {"margin": 2.0, "all methods": {"on_each_member's_sign": {"agree": 5, "disagree": 0}, "on_each_pair's_order": {"agree": 10, "disagree": 0}}, "HSE06 against r2SCAN": {"on_each_member's_sign": {"agree": 5, "disagree": 0}, "on_each_pair's_order": {"agree": 10, "disagree": 0}, "mean_difference": 8.2, "mean_absolute_difference_as_percent_of_the_mean_size": 3.9, "mean_absolute_difference_in_changes_between_members_as_percent_of_their_mean_size": 21.5}, "PBEsol against r2SCAN": {"on_each_member's_sign": {"agree": 5, "disagree": 0}, "on_each_pair's_order": {"agree": 10, "disagree": 0}, "mean_difference": -51.8, "mean_absolute_difference_as_percent_of_the_mean_size": 7.9, "mean_absolute_difference_in_changes_between_members_as_percent_of_their_mean_size": 29.3}, "LDA against r2SCAN": {"on_each_member's_sign": {"agree": 5, "disagree": 0}, "on_each_pair's_order": {"agree": 10, "disagree": 0}, "mean_difference": -21.0, "mean_absolute_difference_as_percent_of_the_mean_size": 5.2, "mean_absolute_difference_in_changes_between_members_as_percent_of_their_mean_size": 28.5}}}]}